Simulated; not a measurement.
{"material": "P-3m1 La₂O₂S(0001) on Fm-3m BaTe(100)", "family": "junctions of semiconductors and insulators", "design": {"substrate": "BaTe", "film": "La2O2S", "fit": 1}, "method": "One abrupt interface between two stoichiometric slabs in vacuum, at 0 K, with the film strained to the substrate. Indices are on the axes of each space group's standard setting. Each crystal was relaxed beforehand in r²SCAN+rVV10 in VASP. The learned potential PET-MAD ranked its faces and endings, and with D3 chose the arrangement, and but for magnetic metals and some other magnets set the film's thinning and inner displacements and each slab's far face, which DFT holds as they are. r²SCAN+rVV10 in our DFT code (PAW, 480 eV, dipole correction) relaxed up to 6 Å on each side of the interface, and the same atoms of each slab alone, for up to three pairs of endings. The values are those of the pair with the highest work of separation less the cost of its two cuts, which is the potential's less what the bare slabs gain in DFT. Band edges are those of the unstrained bulk crystals in HSE06, plus any spin–orbit shift from r²SCAN in VASP, lined up by the atoms' potentials in each slab's middle, and followed to the interface along any field there.", "check_against_measurements": {"summary": "The valence offsets were compared with published measurements on 103 pairs, whatever face was measured, and the conduction offsets on 40, many of them derived from measured gaps. They were 0.91 and 0.93 eV off (root mean square). Half of the valence offsets were within 0.38 eV, but 19 missed by over 1 eV, and the worst by 3.9 eV. Sorted afterwards, those with a face that is said to be made neutral by a partly filled plane, or with a warning of a field, did no better than predicting no change, and those with a gap of over 6 eV were about 1.2 eV off. The work and the dipole are unchecked. About a fifth of the library was added after this comparison: most of its magnets, ordered alloys and semimetals, every crystal of over 24 atoms, and those with Pr, Nd or a noble gas.", "properties": {"valence offset": {"bar": "missed, with a mean error in a change of 0.92 eV, against a bar of 0.35 and 1.76 for predicting no change", "least_change_taken_as_resolved": "0.95 eV"}, "conduction offset": {"bar": "missed, with a mean error in a change of 0.70 eV, against a bar of 0.35 and 1.42 for predicting no change", "least_change_taken_as_resolved": "0.95 eV"}}}, "known_limit": "Our DFT code often warns that a k-mesh, which is shifted off Γ, lacks the crystal's symmetry. For 107 bulk crystals with that warning, the HSE06 gaps were within 0.1 eV of VASP's. Its effect on the slabs is untested.", "warnings": ["Nothing tests how far the two crystals would react in time, or whether this interface could be grown. Other faces, endings or oxygen contents can give very different values."], "substrate": {"formula": "BaTe", "space_group": "Fm-3m", "lattice_lengths_A": [7.02, 7.02, 7.02], "face": "(100)", "cells_in_the_ending": 1, "outer_planes_before_relaxing": "BaTe, BaTe at 3.5 Å", "on_the_relaxed_bare_face": "each element's outermost atom lies at a depth of 0.0 Å for Te and 0.1 Å for Ba", "hse06_gap_eV": 2.04, "r2scan_rvv10_gap_without_spin_orbit_coupling_eV": 1.92, "spin_orbit_coupling_included": true, "bare_ionisation_energy_eV": 4.57, "bare_electron_affinity_eV": 2.53}, "film": {"formula": "La2O2S", "space_group": "P-3m1", "lattice_lengths_A": [4.042, 4.042, 6.931], "face": "(0001)", "cells_in_the_ending": 1, "outer_planes_before_relaxing": "O, La at 0.6 Å, S at 2.6 Å", "on_the_relaxed_bare_face": "each element's outermost atom lies at a depth of 0.0 Å for O, 0.5 Å for La and 2.5 Å for S", "note": "The lattice lengths are the unstrained crystal's, and the bare levels the strained film's.", "hse06_gap_eV": 4.08, "r2scan_rvv10_gap_without_spin_orbit_coupling_eV": 3.34, "spin_orbit_coupling_included": true, "bare_ionisation_energy_eV": 5.53, "bare_electron_affinity_eV": 1.45}, "fit": "5 cells of La₂O₂S(0001) on 3 of BaTe(100), with [1-100] along [001], in 73.9 Å² and 111 atoms; the film is strained by +4.2% and +0.3% in the plane and −1.8% along its normal", "values": {"valence_offset_eV": -1.52, "conduction_offset_eV": 0.52, "work_of_separation_J_per_m2": 0.6, "shortest_distance_across_A": 2.56, "interface_dipole_eV": -0.56, "alignment": "straddling (type I), with the lower conduction edge in BaTe and the higher valence edge in BaTe"}, "standard_errors": {}, "definitions": {"valence_offset_eV": "The film's valence edge less the substrate's.", "conduction_offset_eV": "The film's conduction edge less the substrate's.", "work_of_separation_J_per_m2": "The energy to part the interface into two relaxed slabs, with the film still strained.", "shortest_distance_across_A": "The shortest distance between an atom of the substrate and one of the film.", "interface_dipole_eV": "How far joining raises the film's levels against the substrate's, from where a common vacuum level puts them."}, "search": ["the learned potential PET-MAD, with D3's dispersion, relaxed 32 placings, and has a work of separation of 0.66 J/m² for this one", "BaTe ends, before relaxing and in one cell of its face, in BaTe, BaTe at 3.5 Å", "La₂O₂S ends, before relaxing and in one cell of its face, in O, La at 0.6 Å, S at 2.6 Å"], "other_endings": [], "bonding": "shortest distance across 2.56 Å (O–Ba, the film's atom first); contacts within 1.17 times their covalent radii and 0.7 Å of both atoms' shortest: O–Ba 4.1 per nm² at 2.56–2.86 Å, La–Te 4.1 per nm² at 3.45–3.81 Å", "structure": {"cell_A": [[4.964, 4.964, 0.0], [-9.928, 4.964, 0.0], [0.0, 0.0, 53.76]], "symbols": "Ba Te Ba Te Ba Te Ba Te Ba Te Ba Te Ba Te Ba Te Ba Te Ba Te Ba Te Ba Te Ba Te Ba Te Ba Te Ba Te Ba Te Ba Te O La S La O O La S La O O La S La O O La S La O O La S La O O La S La O O La S La O O La S La O O La S La O O La S La O O La S La O O La S La O O La S La O O La S La O O La S La O", "substrate_atoms": 36, "positions_from_the_learned_potential_A": [[-2.48, 7.45, 7.48], [-4.96, 4.97, 7.4], [-4.96, 4.97, 10.88], [-2.48, 7.45, 10.9], [-2.48, 7.45, 14.4], [-4.96, 4.96, 14.4], [-4.96, 4.96, 17.91], [-2.48, 7.45, 17.91], [-2.48, 7.44, 21.41], [-4.97, 4.97, 21.44], [-5.0, 5.03, 24.94], [-2.47, 7.48, 24.93], [-7.44, 7.45, 7.48], [0.0, 0.0, 7.4], [-9.92, 4.97, 10.88], [2.49, 2.49, 10.9], [2.48, 2.48, 14.4], [0.0, 0.0, 14.4], [0.0, 0.0, 17.91], [2.48, 2.48, 17.91], [-7.45, 7.44, 21.42], [-4.97, 9.92, 21.37], [-4.95, 9.88, 24.85], [2.43, 2.47, 25.05], [-2.48, 2.49, 7.48], [0.0, 4.97, 7.4], [0.01, 4.97, 10.88], [-2.48, 2.49, 10.9], [-2.48, 2.48, 14.4], [0.0, 4.96, 14.4], [0.0, 4.96, 17.91], [-2.48, 2.48, 17.91], [-2.49, 2.46, 21.43], [-0.01, 4.94, 21.37], [-0.05, 4.9, 24.85], [-2.48, 2.37, 24.98], [-3.54, 5.39, 46.36], [-5.87, 6.04, 45.82], [-5.21, 3.72, 43.89], [-3.55, 5.38, 41.96], [-5.85, 6.05, 41.34], [-3.56, 5.37, 39.59], [-5.86, 6.04, 38.97], [-5.2, 3.72, 37.06], [-3.55, 5.38, 35.16], [-5.85, 6.05, 34.54], [-3.56, 5.37, 32.78], [-5.87, 6.05, 32.19], [-5.22, 3.82, 30.38], [-3.42, 5.41, 28.55], [-5.58, 5.79, 27.6], [-6.52, 8.37, 46.36], [1.08, 4.05, 45.82], [-8.19, 6.7, 43.89], [-6.53, 8.36, 41.96], [1.1, 4.07, 41.34], [-6.53, 8.35, 39.59], [1.09, 4.05, 38.97], [-8.18, 6.7, 37.06], [-6.52, 8.36, 35.16], [1.1, 4.07, 34.54], [-6.53, 8.35, 32.78], [1.11, 4.05, 32.17], [1.7, 1.74, 30.05], [-6.26, 8.06, 28.19], [0.11, 4.48, 27.38], [-7.51, 4.39, 46.36], [-9.84, 5.05, 45.82], [-4.22, 7.69, 43.89], [-7.52, 4.38, 41.96], [-9.82, 5.06, 41.34], [-7.53, 4.38, 39.59], [-9.83, 5.05, 38.97], [-4.21, 7.69, 37.06], [-7.52, 4.39, 35.16], [-9.82, 5.06, 34.54], [-7.53, 4.38, 32.78], [0.09, 0.1, 32.16], [-4.24, 7.72, 30.27], [-7.47, 4.28, 28.24], [-4.75, 9.5, 27.42], [0.43, 6.38, 46.36], [-1.9, 7.03, 45.82], [-1.24, 4.71, 43.89], [0.42, 6.37, 41.96], [-1.88, 7.05, 41.34], [0.42, 6.36, 39.59], [-1.89, 7.03, 38.97], [-1.23, 4.72, 37.06], [0.43, 6.37, 35.16], [-1.88, 7.05, 34.54], [0.42, 6.36, 32.78], [-1.88, 7.04, 32.2], [-1.17, 4.7, 30.38], [0.36, 6.49, 28.49], [-1.83, 7.09, 28.13], [-0.56, 2.41, 46.36], [-2.89, 3.06, 45.82], [2.73, 5.71, 43.89], [-0.57, 2.4, 41.96], [-2.87, 3.07, 41.34], [-0.58, 2.39, 39.59], [-2.88, 3.06, 38.97], [2.74, 5.71, 37.06], [-0.57, 2.4, 35.16], [-2.87, 3.07, 34.54], [-0.58, 2.39, 32.78], [-2.89, 3.06, 32.19], [2.78, 5.59, 30.11], [-0.81, 2.62, 28.21], [-2.98, 3.24, 28.09]], "relaxed_positions_A": [[-2.48, 7.45, 7.48], [-4.96, 4.97, 7.4], [-4.96, 4.97, 10.88], [-2.48, 7.45, 10.9], [-2.48, 7.45, 14.4], [-4.96, 4.96, 14.4], [-4.96, 4.96, 17.91], [-2.48, 7.45, 17.91], [-2.48, 7.44, 21.41], [-4.97, 4.97, 21.45], [-5.0, 5.02, 24.97], [-2.48, 7.47, 24.93], [-7.44, 7.45, 7.48], [0.0, 0.0, 7.4], [-9.92, 4.97, 10.88], [2.49, 2.49, 10.9], [2.48, 2.48, 14.4], [0.0, 0.0, 14.4], [0.0, 0.0, 17.91], [2.48, 2.48, 17.91], [-7.45, 7.44, 21.42], [-4.96, 9.91, 21.37], [-4.93, 9.89, 24.86], [2.45, 2.48, 25.03], [-2.48, 2.49, 7.48], [0.0, 4.97, 7.4], [0.01, 4.97, 10.88], [-2.48, 2.49, 10.9], [-2.48, 2.48, 14.4], [0.0, 4.96, 14.4], [0.0, 4.96, 17.91], [-2.48, 2.48, 17.91], [-2.49, 2.46, 21.43], [-0.01, 4.93, 21.37], [-0.04, 4.9, 24.88], [-2.47, 2.36, 24.96], [-3.54, 5.39, 46.38], [-5.87, 6.04, 45.84], [-5.21, 3.73, 43.91], [-3.55, 5.38, 41.98], [-5.85, 6.06, 41.36], [-3.55, 5.38, 39.61], [-5.86, 6.05, 38.99], [-5.2, 3.73, 37.08], [-3.54, 5.39, 35.17], [-5.85, 6.06, 34.56], [-3.55, 5.38, 32.8], [-5.87, 6.05, 32.2], [-5.21, 3.82, 30.4], [-3.43, 5.41, 28.56], [-5.6, 5.82, 27.65], [-6.52, 8.37, 46.38], [1.08, 4.06, 45.84], [-8.18, 6.7, 43.91], [-6.53, 8.36, 41.98], [1.1, 4.07, 41.36], [-6.53, 8.35, 39.61], [1.09, 4.06, 38.99], [-8.18, 6.71, 37.08], [-6.52, 8.37, 35.17], [1.1, 4.07, 34.56], [-6.53, 8.35, 32.8], [1.11, 4.05, 32.18], [1.71, 1.75, 30.09], [-6.28, 8.09, 28.21], [0.12, 4.46, 27.4], [-7.51, 4.4, 46.38], [-9.84, 5.05, 45.84], [-4.21, 7.7, 43.91], [-7.52, 4.39, 41.98], [-9.82, 5.07, 41.36], [-7.53, 4.38, 39.61], [-9.83, 5.05, 38.99], [-4.2, 7.7, 37.08], [-7.52, 4.39, 35.17], [-9.82, 5.07, 34.56], [-7.53, 4.38, 32.8], [0.09, 0.1, 32.17], [-4.24, 7.73, 30.29], [-7.48, 4.31, 28.29], [-4.78, 9.56, 27.45], [0.43, 6.39, 46.38], [-1.9, 7.04, 45.84], [-1.24, 4.72, 43.91], [0.42, 6.38, 41.98], [-1.88, 7.05, 41.36], [0.42, 6.37, 39.61], [-1.89, 7.04, 38.99], [-1.23, 4.72, 37.08], [0.43, 6.38, 35.17], [-1.88, 7.05, 34.56], [0.42, 6.37, 32.8], [-1.88, 7.05, 32.21], [-1.16, 4.7, 30.4], [0.36, 6.48, 28.53], [-1.84, 7.11, 28.19], [-0.56, 2.42, 46.38], [-2.89, 3.07, 45.84], [2.74, 5.71, 43.91], [-0.57, 2.4, 41.98], [-2.87, 3.08, 41.36], [-0.58, 2.4, 39.61], [-2.88, 3.07, 38.99], [2.74, 5.71, 37.08], [-0.57, 2.41, 35.17], [-2.87, 3.08, 34.56], [-0.58, 2.4, 32.8], [-2.88, 3.07, 32.2], [2.77, 5.59, 30.15], [-0.79, 2.59, 28.23], [-2.97, 3.21, 28.12]], "largest_force_eV_per_A": 0.075}, "run_times": ["structure search with the learned potential PET-MAD and D3 (111 atoms): 151 s on 16 vCPUs (AMD EPYC).", "r²SCAN+rVV10 potentials and edges of a bulk crystal in our DFT code, 2 runs (2 to 5 atoms): 5 to 9 s each on 16 vCPUs (AMD EPYC).", "HSE06 band edges of a bulk crystal in our DFT code, 2 runs (2 to 5 atoms): 8 to 9 s each on 16 vCPUs (AMD EPYC).", "r²SCAN+rVV10 relaxation of a slab in our DFT code, 3 runs (36 to 111 atoms): 22 to 279 s each on 16 vCPUs (AMD EPYC).", "r²SCAN+rVV10 single point of a slab in our DFT code, 3 runs (36 to 111 atoms): 22 to 102 s each on 16 vCPUs (AMD EPYC)."]}